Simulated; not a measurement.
{"property": "local vibrational modes of a defect", "host": "3C-SiC", "formula": "SiC", "defect": "B on a site of Si paired with C on a site of Si", "symbol": "B_Si–C_Si", "charge": "+1", "space_group_of_the_host": "F-43m", "series": ["Local modes of C on a site of Si paired with another defect, in 3C-SiC", "Local modes of B_Si–C_Si in 3C-SiC, by charge", "Local modes of B_Si–C_Si(+1) across hosts"], "method": "Every value is calculated by DFT, and not measured, in the plane-wave PAW program VASP 6.6.1, and is in the meta-GGA r²SCAN unless it's under another method's name. The cell has 90 sites, on the lattice of r²SCAN in our DFT code, with one mean-value k-point, a cutoff of 500 eV and the PAW files B_GW, C_GW_new and Si. Its charge has a uniform background, and its forces no correction for that. Each run began with a rough one in PBEsol, from neutral atoms, whose mismatch in charge can set off a BRMIX warning there. The form and spin that it starts from were the lowest at this charge in HSE06, in a search of many sites, shapes and spins in our DFT code, on an earlier build, in which this charge is stable for some Fermi levels. That leaves out states whose carrier spreads into the host's bands. Such a search misses a lower form in about 4% of cases. r²SCAN relaxed that start, and moved each light atom (C#1 and B#2) by ±0.02 Å along three axes. The other force constants began as the perfect supercell's in r²SCAN, with guessed springs for new bonds. Those that a local mode needs were then calculated, by further moves along it, until at least 95% of it lay along calculated moves. That analysis is by our own code. To compare methods, the screened hybrid HSE06 and the GGAs PBEsol and RPBE were each set to relax the defect in that cell, and to move it there along the highest of those modes, up to three (only the highest of a degenerate set), allowing for a small change in their shape. All keep that one lattice. Each method's own would change its values. There is no dispersion term, spin–orbit coupling, temperature or zero-point expansion of the lattice.", "lab_check": "For modes of heavier atoms, r²SCAN passed a check against 45 measured lines in semiconductors, with none in an oxide. It found no mode for one. Its harmonic values of the rest were 2.0% off on average and 9% at worst, and its changes between defects in one host were 8% off, with the right sign in 269 of the 270 that were over 3%. HSE06 was about 2% off, and PBEsol and RPBE 3 to 4% too low. Over both H and heavier atoms, 45 isotope shifts were 4.6% off. Most of the measured lines were read in abstracts, reviews and tables, and no mode in a gap of the host's bands was among them.", "known_error": "In 95 defects in oxides, nitrides and other crystals with wide gaps, a cell of about twice this size changed local modes by 0.5% on average and 2.6% at most, but for one that relaxed otherwise. A 2×2×2 k-mesh changed those of about 120 defects by 0.2% on average and 3% at most. Harder PAW files at 950 eV changed 115 defects' modes by 0.5% on average and 7% at most. Moving every atom changed three defects' by at most 0.2%. A mode near a band's edge can count as local in one cell and not in another, and one can be missed if it's weakly localised, above all in a gap, or if it lies mostly on a displaced neighbour. Under 1,000 cm⁻¹ HSE06's values, which come from its forces, are now and then rough. ", "definitions": "A local mode here lies outside the perfect crystal's phonon bands (over 1% above their top, or in a gap and 2.5% clear of them), and has at least 30% of its kinetic energy on the light atoms and their neighbours. The defect's other atoms may have modes of their own, which are given apart, and only where they were calculated and lie over 2% above the bands. The point group is that of the atoms within about 3 Å of the defect, to 0.05 Å. Modes that it makes degenerate are given as one, at their mean, since the cell's shape and its k-points can split them, and can lower the point group too. Wavenumbers are harmonic unless they're called anharmonic, and are for each element's commonest isotope. Whether a mode shows in infrared absorption or Raman scattering isn't calculated. A light atom's force constants and own wavenumbers are with every other atom held, along its three principal axes, and aren't lines of a spectrum. Its quartiles are those of the wavenumbers among which its kinetic energy along that axis is shared once all atoms move. Inside the host's bands these are rough, since they rest mostly on the perfect crystal's force constants, and are no sharp lines. A small v is a vacancy.", "notes": ["In the search r²SCAN preferred a somewhat different structure, so in r²SCAN this one may be metastable.", "PBEsol has no value for a mode that may mix strongly with others in that method, or that it found unstable."], "structure_in_r²SCAN": {"shape": "One C lies on a 4-fold site of Si, with 4 C at 1.50 to 1.90 Å. One B lies 0.44 Å from a 4-fold site of Si, with 3 C at 1.64 Å. Those two atoms are 3.39 Å apart.", "point_group": "Cs", "atoms_Å": {"C#1": "0.000 0.000 0.000", "B#2": "-2.397 0.146 2.392", "C#3": "-0.672 -1.160 0.672", "C#4": "1.008 0.885 0.920", "C#5": "-0.922 0.890 -1.008", "C#6": "-1.161 0.904 3.148", "C#7": "-3.165 -1.079 3.159", "C#8": "-3.156 0.908 1.157", "C#9": "1.063 -1.159 -1.063", "C#10": "-3.180 -3.309 1.041"}, "largest_force_left_eV/Å": 0.008}, "electrons_in_r²SCAN": {"net_spin_μB": 0, "least_gap_within_one_spin_at_the_k_point_eV": 0.99, "energies_of_other_net_spins_above_it_unrelaxed_eV": {"2 μB": 0.88}}, "top_of_the_host's_phonon_bands_in_r²SCAN": "965 cm⁻¹, from the force constants of a perfect cell of 216 sites. Those lack the long-range field of the longest longitudinal optical waves, which may lie higher, or in a gap. Without that field a gap among the optical bands can also close, and a mode in it then isn't listed.", "local_modes": [{"r²SCAN_wavenumber_cm⁻¹": 1056, "degeneracy": 1, "lies": "9% above the host's phonon bands", "motion": "It mainly stretches C#3–C#1.", "shares_of_its_kinetic_energy": {"C#1": 0.53, "C#3": 0.4}, "moves_for_a_longest_of_1": {"C#1": "0.37 0.86 -0.35", "C#3": "-0.33 -0.74 0.32", "C#4": "0.01 -0.14 0.12", "C#5": "-0.12 -0.14 -0.02", "C#9": "0.01 -0.12 -0.01"}, "changes_of_bonds_with_those_moves": {"C#1–C#3": 1.85, "C#1–C#4": -0.5, "C#1–C#5": -0.47}, "direction_of_C#1's_move": "24° from a ⟨111⟩ direction", "isotopes_in_r²SCAN": [{"change": "¹³C in place of ¹²C at C#1", "wavenumber_cm⁻¹": 1035, "shift_cm⁻¹": -21.2}, {"change": "¹³C in place of ¹²C at C#3", "wavenumber_cm⁻¹": 1040, "shift_cm⁻¹": -15.9}], "by_method_cm⁻¹": {"r²SCAN": 1056, "HSE06": 1141, "PBEsol": 1018, "RPBE": 1013}, "methods'_range_as_%_of_their_mean": 12.1}, {"r²SCAN_wavenumber_cm⁻¹": 708, "degeneracy": 1, "lies": "in the gap between the host's phonon bands, from 644 to 743 cm⁻¹", "motion": "It's mostly a motion of other atoms, with under a tenth of its kinetic energy on C#1 and B#2.", "shares_of_its_kinetic_energy": {"C#4": 0.33, "C#5": 0.32, "C#1": 0.03}, "moves_for_a_longest_of_1": {"C#1": "0.23 -0.01 0.23", "C#3": "0.10 0.00 0.11", "C#4": "0.36 -0.77 -0.54", "C#5": "-0.50 0.79 0.33", "C#6": "-0.02 0.02 0.09", "C#8": "0.11 -0.06 -0.04", "C#9": "-0.09 -0.04 -0.07", "C#10": "-0.05 -0.04 -0.01"}, "changes_of_bonds_with_those_moves": {"C#1–C#4": -0.77, "C#1–C#5": 0.78}, "isotopes_in_r²SCAN": [{"change": "¹³C in place of ¹²C at C#1", "wavenumber_cm⁻¹": 707, "shift_cm⁻¹": -1.0}], "by_method_cm⁻¹": {"r²SCAN": 708, "HSE06": 719, "RPBE": 707}, "methods'_range_as_%_of_their_mean": 1.7}, {"r²SCAN_wavenumber_cm⁻¹": 698, "degeneracy": 1, "lies": "in the gap between the host's phonon bands, from 644 to 743 cm⁻¹", "motion": "It's mostly a motion of other atoms, with under a tenth of its kinetic energy on C#1 and B#2.", "shares_of_its_kinetic_energy": {"C#9": 0.3, "C#5": 0.22, "C#4": 0.13, "C#3": 0.03}, "moves_for_a_longest_of_1": {"C#1": "-0.07 -0.10 0.07", "C#3": "0.19 -0.23 0.06", "C#4": "-0.08 0.36 0.55", "C#5": "-0.81 0.29 0.04", "C#7": "0.05 -0.05 0.00", "C#8": "0.05 0.04 0.02", "C#9": "0.35 0.86 -0.37", "C#10": "-0.07 -0.02 -0.10"}, "changes_of_bonds_with_those_moves": {"C#1–C#4": 0.51, "C#1–C#5": 0.65}, "by_method_cm⁻¹": {"r²SCAN": 698, "HSE06": 691, "PBEsol": 680, "RPBE": 690}, "methods'_range_as_%_of_their_mean": 2.7}, {"r²SCAN_wavenumber_cm⁻¹": 696, "degeneracy": 1, "lies": "in the gap between the host's phonon bands, from 644 to 743 cm⁻¹", "motion": "It's mostly a motion of other atoms, with under a tenth of its kinetic energy on C#1 and B#2.", "shares_of_its_kinetic_energy": {"C#3": 0.2, "C#4": 0.16, "C#10": 0.13, "C#5": 0.1, "C#6": 0.03}, "moves_for_a_longest_of_1": {"C#1": "-0.04 0.04 -0.11", "B#2": "-0.15 -0.07 -0.09", "C#3": "0.70 0.06 0.72", "C#4": "-0.17 0.46 -0.74", "C#5": "-0.42 -0.57 -0.14", "C#6": "-0.20 0.22 0.28", "C#7": "0.06 -0.09 -0.12", "C#8": "0.06 -0.18 -0.09", "C#9": "-0.04 -0.19 0.08", "C#10": "-0.55 -0.53 -0.25"}, "changes_of_bonds_with_those_moves": {"C#1–C#4": -0.21, "C#1–C#5": -0.1, "B#2–C#6": 0.26, "B#2–C#8": -0.14}}, {"r²SCAN_wavenumber_cm⁻¹": 687, "degeneracy": 1, "lies": "in the gap between the host's phonon bands, from 644 to 743 cm⁻¹", "motion": "It's mostly a motion of other atoms, with under a tenth of its kinetic energy on C#1 and B#2.", "shares_of_its_kinetic_energy": {"C#7": 0.38, "C#8": 0.12, "C#6": 0.12, "B#2": 0.08}, "moves_for_a_longest_of_1": {"C#1": "-0.05 -0.05 0.04", "B#2": "0.15 0.42 -0.15", "C#3": "0.06 -0.12 0.06", "C#4": "-0.02 0.11 -0.02", "C#5": "-0.04 -0.02 -0.03", "C#6": "0.33 -0.15 -0.41", "C#7": "-0.58 0.59 0.56", "C#8": "0.44 -0.16 -0.32", "C#10": "0.14 0.07 0.06"}, "changes_of_bonds_with_those_moves": {"B#2–C#6": -0.26, "B#2–C#7": 0.55, "B#2–C#8": -0.28}, "isotopes_in_r²SCAN": [{"change": "¹⁰B in place of ¹¹B at B#2", "wavenumber_cm⁻¹": 689, "shift_cm⁻¹": 2.5}, {"change": "¹³C in place of ¹²C at C#7", "wavenumber_cm⁻¹": 676, "shift_cm⁻¹": -11.0}]}, {"r²SCAN_wavenumber_cm⁻¹": 670, "degeneracy": 1, "lies": "in the gap between the host's phonon bands, from 644 to 743 cm⁻¹", "motion": "It's mostly a motion of other atoms, with under a tenth of its kinetic energy on C#1 and B#2.", "shares_of_its_kinetic_energy": {"C#8": 0.31, "C#6": 0.3, "B#2": 0.08, "C#4": 0.03}, "moves_for_a_longest_of_1": {"B#2": "0.37 0.00 0.37", "C#3": "0.07 0.02 0.08", "C#4": "-0.01 0.11 -0.28", "C#5": "-0.16 -0.15 0.01", "C#6": "0.61 -0.68 -0.36", "C#7": "0.17 -0.01 0.14", "C#8": "-0.40 0.68 0.61", "C#10": "-0.07 -0.02 -0.04"}, "changes_of_bonds_with_those_moves": {"B#2–C#6": -0.47, "B#2–C#8": 0.5}, "isotopes_in_r²SCAN": [{"change": "¹⁰B in place of ¹¹B at B#2", "wavenumber_cm⁻¹": 672, "shift_cm⁻¹": 2.5}]}], "light_atoms_in_r²SCAN": [{"atom": "C#1", "neighbours_Å": {"C#3": 1.5, "C#4": 1.627, "C#5": 1.63}, "principal_axes": [{"axis": "0.40 0.84 -0.38", "force_constant_eV/Å²": 32.2, "own_wavenumber_cm⁻¹": 855, "quartiles_cm⁻¹": [570, 1060, 1060]}, {"axis": "0.70 -0.01 0.71", "force_constant_eV/Å²": 22.9, "own_wavenumber_cm⁻¹": 720, "quartiles_cm⁻¹": [600, 740, 870]}, {"axis": "0.59 -0.55 -0.59", "force_constant_eV/Å²": 9.02, "own_wavenumber_cm⁻¹": 452, "quartiles_cm⁻¹": [170, 390, 530]}]}, {"atom": "B#2", "neighbours_Å": {"C#6": 1.636, "C#7": 1.636, "C#8": 1.638}, "principal_axes": [{"axis": "0.68 0.73 -0.01", "force_constant_eV/Å²": 22.9, "own_wavenumber_cm⁻¹": 753, "quartiles_cm⁻¹": [570, 790, 950]}, {"axis": "-0.44 0.40 -0.80", "force_constant_eV/Å²": 22.6, "own_wavenumber_cm⁻¹": 747, "quartiles_cm⁻¹": [540, 790, 940]}, {"axis": "0.59 -0.55 -0.59", "force_constant_eV/Å²": 14.5, "own_wavenumber_cm⁻¹": 598, "quartiles_cm⁻¹": [540, 570, 610]}]}], "bonds_by_method_Å": {"C#1–C#3": {"r²SCAN": 1.5, "HSE06": 1.482, "PBEsol": 1.519, "RPBE": 1.521}, "mean from B#2 to C#6, C#7 and C#8": {"r²SCAN": 1.637, "HSE06": 1.631, "PBEsol": 1.632, "RPBE": 1.633}}, "host_crystal": {"primitive_cell_Å": ["2.1783 -2.1783 0.0000", "-2.1783 0.0000 -2.1783", "2.1783 2.1783 0.0000"], "supercell_matrices": {"90 sites": [[1, 2, 4], [-1, 3, 1], [-4, -3, -2]]}}, "run_times": ["r²SCAN relaxation, force constants and local modes, in VASP, in the small cell (90 atoms): 5,076 s on 16 vCPUs (Intel Xeon).", "HSE06 relaxation and displacements, in VASP, in the small cell (90 atoms): 1,376 s on 16 vCPUs (AMD EPYC).", "PBEsol relaxation and displacements, in VASP, in the small cell (90 atoms): 417 s on 16 vCPUs (AMD EPYC).", "RPBE relaxation and displacements, in VASP, in the small cell (90 atoms): 258 s on 16 vCPUs (Intel Xeon).", "r²SCAN single point at another spin, in VASP, in the small cell (90 atoms): 139 s on 16 vCPUs (Intel Xeon)."]}